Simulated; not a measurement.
{"material": "Pmn2₁ AgCu₂PS₄(010) on C2/c Nb₂O₅(001)", "family": "junctions of semiconductors and insulators", "design": {"substrate": "Nb2O5", "film": "AgCu2PS4", "fit": 1}, "method": "One abrupt interface between two stoichiometric slabs in vacuum, at 0 K, with the film strained to the substrate. Indices are on the axes of each space group's standard setting. Each crystal was relaxed beforehand in r²SCAN+rVV10 in VASP. The learned potential PET-MAD ranked its faces and endings, and with D3 chose the arrangement, and but for magnetic metals and some other magnets set the film's thinning and inner displacements and each slab's far face, which DFT holds as they are. r²SCAN+rVV10 in our DFT code (PAW, 480 eV, dipole correction) relaxed up to 6 Å on each side of the interface, and the same atoms of each slab alone, for up to three pairs of endings. The values are those of the pair with the highest work of separation less the cost of its two cuts, which is the potential's less what the bare slabs gain in DFT. Band edges are those of the unstrained bulk crystals in HSE06, plus any spin–orbit shift from r²SCAN in VASP, lined up by the atoms' potentials in each slab's middle, and followed to the interface along any field there.", "check_against_measurements": {"summary": "The valence offsets were compared with published measurements on 103 pairs, whatever face was measured, and the conduction offsets on 40, many of them derived from measured gaps. They were 0.91 and 0.93 eV off (root mean square). Half of the valence offsets were within 0.38 eV, but 19 missed by over 1 eV, and the worst by 3.9 eV. Sorted afterwards, those with a face that is said to be made neutral by a partly filled plane, or with a warning of a field, did no better than predicting no change, and those with a gap of over 6 eV were about 1.2 eV off. The work and the dipole are unchecked. About a fifth of the library was added after this comparison: most of its magnets, ordered alloys and semimetals, every crystal of over 24 atoms, and those with Pr, Nd or a noble gas.", "properties": {"valence offset": {"bar": "missed, with a mean error in a change of 0.92 eV, against a bar of 0.35 and 1.76 for predicting no change", "least_change_taken_as_resolved": "0.95 eV"}, "conduction offset": {"bar": "missed, with a mean error in a change of 0.70 eV, against a bar of 0.35 and 1.42 for predicting no change", "least_change_taken_as_resolved": "0.95 eV"}}}, "known_limit": "Our DFT code often warns that a k-mesh, which is shifted off Γ, lacks the crystal's symmetry. For 107 bulk crystals with that warning, the HSE06 gaps were within 0.1 eV of VASP's. Its effect on the slabs is untested.", "warnings": ["Nothing tests how far the two crystals would react in time, or whether this interface could be grown. Other faces, endings or oxygen contents can give very different values."], "substrate": {"formula": "Nb2O5", "space_group": "C2/c", "lattice_lengths_A": [12.77, 4.868, 5.545], "face": "(001)", "cells_in_the_ending": 1, "outer_planes_before_relaxing": "O, O at 0.9 Å, Nb₂O at 1.5 Å, O at 2.2 Å", "on_the_relaxed_bare_face": "each element's outermost atom lies at a depth of 0.0 Å for O and 1.4 Å for Nb", "hse06_gap_eV": 4.11, "r2scan_rvv10_gap_without_spin_orbit_coupling_eV": 3.09, "spin_orbit_coupling_included": true, "bare_ionisation_energy_eV": 8.95, "bare_electron_affinity_eV": 4.84}, "film": {"formula": "AgCu2PS4", "space_group": "Pmn2_1", "lattice_lengths_A": [7.581, 6.244, 6.148], "face": "(010)", "cells_in_the_ending": 1, "outer_planes_before_relaxing": "Cu₂S₂, PS at 0.8 Å, AgS at 1.2 Å, AgS at 3.0 Å", "on_the_relaxed_bare_face": "each element's outermost atom lies at a depth of 0.0 Å for S, 0.7 Å for Cu, 0.9 Å for P and 1.3 Å for Ag", "note": "The lattice lengths are the unstrained crystal's, and the bare levels the strained film's.", "hse06_gap_eV": 2.49, "r2scan_rvv10_gap_without_spin_orbit_coupling_eV": 1.58, "spin_orbit_coupling_included": true, "bare_ionisation_energy_eV": 5.99, "bare_electron_affinity_eV": 3.49}, "fit": "2 cells of AgCu₂PS₄(010) on 3 of Nb₂O₅(001), with [101] along [1-30], in 93.2 Å² and 243 atoms; the film is strained by +3.9% and −3.7% in the plane and +0.5% along its normal", "values": {"valence_offset_eV": 2.64, "conduction_offset_eV": 1.03, "work_of_separation_J_per_m2": 0.5, "shortest_distance_across_A": 1.99, "interface_dipole_eV": -0.32, "alignment": "staggered (type II), with the lower conduction edge in Nb₂O₅ and the higher valence edge in AgCu₂PS₄"}, "standard_errors": {}, "definitions": {"valence_offset_eV": "The film's valence edge less the substrate's.", "conduction_offset_eV": "The film's conduction edge less the substrate's.", "work_of_separation_J_per_m2": "The energy to part the interface into two relaxed slabs, with the film still strained.", "shortest_distance_across_A": "The shortest distance between an atom of the substrate and one of the film.", "interface_dipole_eV": "How far joining raises the film's levels against the substrate's, from where a common vacuum level puts them."}, "search": ["the learned potential PET-MAD, with D3's dispersion, relaxed 32 placings, and has a work of separation of 0.54 J/m² for this one", "Nb₂O₅ ends, before relaxing and in one cell of its face, in O, O at 0.9 Å, Nb₂O at 1.5 Å, O at 2.2 Å", "AgCu₂PS₄ ends, before relaxing and in one cell of its face, in Cu₂S₂, PS at 0.8 Å, AgS at 1.2 Å, AgS at 3.0 Å"], "other_endings": [], "bonding": "shortest distance across 1.99 Å (Cu–O, the film's atom first); contacts within 1.17 times their covalent radii and 0.7 Å of both atoms' shortest: Cu–O 2.1 per nm² at 1.99–2.02 Å, S–Nb 2.1 per nm² at 2.86–2.95 Å", "structure": {"cell_A": [[-7.302, -6.385, 0.0], [7.302, -6.385, 0.0], [0.0, 0.0, 51.2]], "symbols": "O O Nb O Nb O O O O Nb O Nb O O O O Nb O Nb O O O O Nb O Nb O O O O Nb O Nb O O O O Nb O Nb O O O O Nb O Nb O O O O Nb O Nb O O O O Nb O Nb O O O O Nb O Nb O O O O Nb O Nb O O O O Nb O Nb O O O O Nb O Nb O O O O Nb O Nb O O O O Nb O Nb O O O O Nb O Nb O O O O Nb O Nb O O O O Nb O Nb O O O O Nb O Nb O O O O Nb O Nb O O O O Nb O Nb O O S S Cu Cu S P Ag S S Ag P S Cu Cu S S S S Cu Cu S P Ag S S Ag P S Cu Cu S S S S Cu Cu S P Ag S S Ag P S Cu Cu S S S S Cu Cu S P Ag S S Ag P S Cu Cu S S S S Cu Cu S P Ag S S Ag P S Cu Cu S S S S Cu Cu S P Ag S S Ag P S Cu Cu S S", "substrate_atoms": 147, "positions_from_the_learned_potential_A": [[2.24, -6.06, 6.86], [-0.16, -4.96, 7.8], [1.3, -6.31, 8.25], [-1.6, -1.84, 8.01], [-1.21, -3.64, 8.6], [-2.79, -4.47, 9.16], [2.74, -6.97, 9.56], [-0.31, -3.38, 10.1], [0.32, -5.98, 10.51], [3.68, -7.03, 11.12], [4.37, -8.81, 11.09], [1.25, -4.25, 11.19], [-2.08, -5.22, 11.82], [-0.28, -1.33, 12.32], [0.28, -4.22, 12.68], [4.52, -6.73, 13.19], [-1.26, -1.36, 13.84], [-1.95, -3.14, 13.85], [-1.26, -4.93, 13.85], [2.08, -5.95, 14.5], [0.28, -2.07, 15.01], [-0.28, -4.94, 15.36], [5.22, -7.45, 15.87], [3.69, -8.47, 16.52], [-2.92, -3.86, 16.52], [1.26, -5.65, 16.53], [2.79, -6.67, 17.18], [-0.28, -2.79, 17.69], [0.28, -5.66, 18.04], [4.52, -8.17, 18.55], [-1.26, -2.8, 19.2], [-1.95, -4.58, 19.2], [-1.26, -6.37, 19.21], [-0.35, -1.0, 19.85], [0.26, -3.52, 20.38], [-0.28, -6.38, 20.73], [-2.11, -2.52, 21.29], [1.24, -3.46, 21.88], [1.94, -5.28, 21.97], [6.12, -7.1, 21.86], [0.35, -1.71, 22.54], [-0.25, -4.3, 23.11], [5.24, -7.05, 23.46], [-2.69, -3.22, 24.04], [-1.15, -4.05, 24.63], [-1.48, -6.02, 25.01], [3.81, -7.65, 24.75], [-0.13, -2.57, 25.19], [4.82, -7.73, 26.16], [-0.2, -12.45, 6.86], [4.71, -4.96, 7.8], [6.17, -6.31, 8.25], [-4.03, -8.23, 8.01], [3.66, -3.64, 8.6], [2.08, -4.47, 9.16], [0.31, -0.59, 9.56], [-2.74, -9.77, 10.1], [5.19, -5.98, 10.51], [-6.05, -7.03, 11.12], [1.93, -2.42, 11.09], [-1.18, -10.63, 11.19], [2.78, -5.22, 11.82], [-2.71, -7.72, 12.32], [-2.16, -10.6, 12.68], [-5.22, -6.73, 13.19], [-3.69, -7.75, 13.84], [2.92, -3.14, 13.85], [3.61, -4.93, 13.85], [-0.35, -12.33, 14.5], [-2.16, -8.46, 15.01], [4.59, -4.94, 15.36], [-4.52, -7.45, 15.87], [1.26, -2.08, 16.52], [1.95, -3.86, 16.52], [6.13, -5.65, 16.53], [-6.95, -6.67, 17.18], [-2.71, -9.18, 17.69], [5.14, -5.66, 18.04], [-5.22, -8.17, 18.55], [-3.69, -9.19, 19.2], [2.92, -4.58, 19.2], [3.61, -6.37, 19.21], [-2.79, -7.39, 19.85], [-2.15, -9.89, 20.3], [4.57, -6.4, 20.74], [2.78, -2.5, 21.24], [-1.13, -9.94, 21.78], [-0.46, -11.72, 21.81], [-3.6, -7.04, 21.88], [-2.08, -8.08, 22.59], [4.54, -4.29, 22.86], [-4.59, -7.04, 23.41], [2.07, -3.17, 23.87], [3.64, -4.02, 24.36], [3.24, -5.79, 24.97], [1.23, -1.21, 24.64], [-2.67, -9.01, 25.16], [-5.05, -7.76, 26.05], [-2.63, -6.06, 6.86], [-5.02, -4.96, 7.8], [-3.57, -6.31, 8.25], [0.84, -8.23, 8.01], [1.22, -10.02, 8.6], [-0.36, -10.86, 9.16], [-2.13, -6.97, 9.56], [2.13, -9.77, 10.1], [-4.55, -5.98, 10.51], [-1.18, -7.03, 11.12], [-0.5, -8.81, 11.09], [-3.62, -4.25, 11.19], [0.35, -11.6, 11.82], [2.15, -7.72, 12.32], [-4.59, -4.22, 12.68], [-0.35, -6.73, 13.19], [1.18, -7.75, 13.84], [0.49, -9.53, 13.85], [1.18, -11.31, 13.85], [-2.79, -5.95, 14.5], [2.71, -8.46, 15.01], [-5.14, -4.94, 15.36], [0.35, -7.45, 15.87], [-1.18, -8.47, 16.52], [-0.49, -10.25, 16.52], [-3.61, -5.65, 16.53], [-2.08, -6.67, 17.18], [2.16, -9.18, 17.69], [-4.59, -5.66, 18.04], [-0.35, -8.17, 18.55], [1.18, -9.19, 19.2], [0.49, -10.97, 19.2], [-6.13, -6.37, 19.21], [2.08, -7.39, 19.85], [2.68, -9.9, 20.47], [-5.13, -6.37, 20.72], [0.36, -8.88, 21.21], [-3.68, -3.44, 21.98], [-2.98, -5.26, 22.02], [1.3, -7.05, 21.86], [2.83, -8.03, 22.59], [2.18, -10.47, 23.36], [0.34, -7.17, 23.41], [-0.42, -9.75, 23.72], [1.07, -10.24, 24.76], [0.67, -12.15, 24.9], [-1.16, -7.84, 24.54], [2.4, -8.81, 25.39], [-0.04, -8.59, 25.77], [5.27, -7.41, 44.34], [1.94, -7.41, 44.34], [5.3, -5.32, 43.6], [1.91, -5.31, 43.6], [3.6, -3.91, 43.9], [3.6, -8.22, 43.47], [-0.04, -8.31, 42.99], [-0.05, -10.84, 42.93], [3.61, -7.72, 41.41], [3.6, -5.15, 41.42], [-0.05, -11.43, 40.94], [-0.05, -0.72, 40.73], [-1.9, -8.33, 40.17], [1.8, -1.94, 40.19], [-1.73, -10.62, 40.03], [1.62, -4.23, 40.03], [5.26, -7.44, 38.04], [1.97, -7.44, 38.05], [5.43, -5.15, 37.91], [1.77, -5.16, 37.92], [3.58, -3.94, 37.27], [3.61, -8.26, 37.09], [-0.03, -8.37, 36.77], [-0.05, -10.89, 36.71], [3.59, -7.69, 35.09], [3.61, -5.18, 35.04], [-0.05, -11.45, 34.72], [-0.07, -0.75, 34.54], [-1.88, -8.35, 33.88], [1.78, -1.95, 33.9], [-1.69, -10.63, 33.76], [1.61, -4.25, 33.77], [5.23, -7.44, 31.76], [1.92, -7.44, 31.8], [5.45, -5.16, 31.62], [1.77, -5.16, 31.64], [3.61, -3.93, 31.04], [3.56, -8.26, 30.81], [-0.05, -8.36, 30.45], [-0.01, -10.89, 30.43], [3.51, -7.71, 28.84], [3.62, -5.21, 28.82], [-0.05, -11.46, 28.41], [0.0, -0.74, 28.19], [-1.68, -8.52, 28.18], [1.82, -2.07, 27.88], [-1.69, -10.66, 27.52], [1.64, -4.26, 27.49], [-2.03, -7.41, 44.34], [-5.36, -7.41, 44.34], [-2.01, -5.32, 43.6], [-5.4, -5.31, 43.6], [-3.7, -3.91, 43.9], [-3.7, -8.22, 43.47], [-0.04, -1.93, 42.99], [-0.05, -4.45, 42.93], [-3.7, -7.72, 41.41], [-3.7, -5.15, 41.42], [-0.05, -5.04, 40.94], [-0.05, -7.1, 40.73], [-1.9, -1.95, 40.17], [1.8, -8.33, 40.19], [-1.73, -4.23, 40.03], [1.62, -10.62, 40.03], [-2.04, -7.44, 38.04], [-5.34, -7.44, 38.05], [-1.87, -5.15, 37.91], [-5.53, -5.16, 37.92], [-3.72, -3.94, 37.27], [-3.7, -8.26, 37.09], [-0.03, -1.99, 36.77], [-0.05, -4.5, 36.71], [-3.71, -7.69, 35.09], [-3.69, -5.18, 35.04], [-0.05, -5.07, 34.72], [-0.07, -7.14, 34.54], [-1.88, -1.96, 33.88], [1.78, -8.34, 33.9], [-1.69, -4.24, 33.76], [1.61, -10.64, 33.77], [-2.04, -7.42, 31.8], [-5.37, -7.45, 31.78], [-1.87, -5.13, 31.64], [-5.52, -5.17, 31.66], [-3.72, -3.95, 30.98], [-3.69, -8.25, 30.86], [-0.09, -1.99, 30.41], [-0.05, -4.5, 30.45], [-3.64, -7.67, 28.87], [-3.64, -5.17, 28.7], [0.0, -5.02, 28.42], [0.03, -7.08, 28.21], [-1.83, -1.96, 27.94], [1.73, -8.35, 27.37], [-1.66, -4.16, 27.5], [1.62, -10.66, 27.47]], "relaxed_positions_A": [[2.24, -6.06, 6.86], [-0.16, -4.96, 7.8], [1.3, -6.31, 8.25], [-1.6, -1.84, 8.01], [-1.21, -3.64, 8.6], [-2.79, -4.47, 9.16], [2.74, -6.97, 9.56], [-0.31, -3.38, 10.1], [0.32, -5.98, 10.51], [3.68, -7.03, 11.12], [4.37, -8.81, 11.09], [1.25, -4.25, 11.19], [-2.08, -5.22, 11.82], [-0.28, -1.33, 12.32], [0.28, -4.22, 12.68], [4.52, -6.73, 13.19], [-1.26, -1.36, 13.84], [-1.95, -3.14, 13.85], [-1.26, -4.93, 13.85], [2.08, -5.95, 14.5], [0.28, -2.07, 15.01], [-0.28, -4.94, 15.36], [5.22, -7.45, 15.87], [3.69, -8.47, 16.52], [-2.92, -3.86, 16.52], [1.26, -5.65, 16.53], [2.79, -6.67, 17.18], [-0.28, -2.79, 17.69], [0.28, -5.66, 18.04], [4.52, -8.17, 18.55], [-1.26, -2.8, 19.2], [-1.95, -4.58, 19.2], [-1.26, -6.37, 19.21], [-0.35, -1.0, 19.85], [0.26, -3.52, 20.37], [-0.27, -6.37, 20.71], [-2.11, -2.51, 21.27], [1.25, -3.48, 21.88], [1.96, -5.29, 21.94], [6.12, -7.14, 21.87], [0.35, -1.72, 22.52], [-0.23, -4.32, 23.1], [5.25, -7.06, 23.46], [-2.67, -3.24, 23.99], [-1.14, -4.08, 24.62], [-1.48, -6.04, 24.99], [3.81, -7.68, 24.76], [-0.13, -2.57, 25.17], [4.8, -7.78, 26.18], [-0.2, -12.45, 6.86], [4.71, -4.96, 7.8], [6.17, -6.31, 8.25], [-4.03, -8.23, 8.01], [3.66, -3.64, 8.6], [2.08, -4.47, 9.16], [0.31, -0.59, 9.56], [-2.74, -9.77, 10.1], [5.19, -5.98, 10.51], [-6.05, -7.03, 11.12], [1.93, -2.42, 11.09], [-1.18, -10.63, 11.19], [2.78, -5.22, 11.82], [-2.71, -7.72, 12.32], [-2.16, -10.6, 12.68], [-5.22, -6.73, 13.19], [-3.69, -7.75, 13.84], [2.92, -3.14, 13.85], [3.61, -4.93, 13.85], [-0.35, -12.33, 14.5], [-2.16, -8.46, 15.01], [4.59, -4.94, 15.36], [-4.52, -7.45, 15.87], [1.26, -2.08, 16.52], [1.95, -3.86, 16.52], [6.13, -5.65, 16.53], [-6.95, -6.67, 17.18], [-2.71, -9.18, 17.69], [5.14, -5.66, 18.04], [-5.22, -8.17, 18.55], [-3.69, -9.19, 19.2], [2.92, -4.58, 19.2], [3.61, -6.37, 19.21], [-2.79, -7.39, 19.85], [-2.15, -9.88, 20.3], [4.57, -6.39, 20.72], [2.78, -2.5, 21.23], [-1.11, -9.98, 21.77], [-0.45, -11.75, 21.78], [-3.58, -7.07, 21.89], [-2.08, -8.09, 22.57], [4.56, -4.31, 22.85], [-4.59, -7.05, 23.4], [2.08, -3.18, 23.85], [3.65, -4.04, 24.35], [3.24, -5.81, 24.95], [1.24, -1.22, 24.66], [-2.66, -9.04, 25.15], [-5.03, -7.81, 26.05], [-2.63, -6.06, 6.86], [-5.02, -4.96, 7.8], [-3.57, -6.31, 8.25], [0.84, -8.23, 8.01], [1.22, -10.02, 8.6], [-0.36, -10.86, 9.16], [-2.13, -6.97, 9.56], [2.13, -9.77, 10.1], [-4.55, -5.98, 10.51], [-1.18, -7.03, 11.12], [-0.5, -8.81, 11.09], [-3.62, -4.25, 11.19], [0.35, -11.6, 11.82], [2.15, -7.72, 12.32], [-4.59, -4.22, 12.68], [-0.35, -6.73, 13.19], [1.18, -7.75, 13.84], [0.49, -9.53, 13.85], [1.18, -11.31, 13.85], [-2.79, -5.95, 14.5], [2.71, -8.46, 15.01], [-5.14, -4.94, 15.36], [0.35, -7.45, 15.87], [-1.18, -8.47, 16.52], [-0.49, -10.25, 16.52], [-3.61, -5.65, 16.53], [-2.08, -6.67, 17.18], [2.16, -9.18, 17.69], [-4.59, -5.66, 18.04], [-0.35, -8.17, 18.55], [1.18, -9.19, 19.2], [0.49, -10.97, 19.2], [-6.13, -6.37, 19.21], [2.08, -7.39, 19.85], [2.68, -9.91, 20.44], [-5.13, -6.37, 20.7], [0.36, -8.88, 21.19], [-3.69, -3.49, 21.98], [-2.94, -5.28, 21.97], [1.32, -7.07, 21.87], [2.84, -8.03, 22.55], [2.18, -10.5, 23.27], [0.33, -7.18, 23.39], [-0.41, -9.75, 23.68], [1.09, -10.23, 24.74], [0.71, -12.14, 24.91], [-1.16, -7.87, 24.55], [2.42, -8.86, 25.27], [-0.02, -8.62, 25.73], [5.3, -7.4, 44.41], [1.97, -7.4, 44.42], [5.33, -5.3, 43.67], [1.94, -5.3, 43.67], [3.63, -3.89, 43.98], [3.64, -8.2, 43.54], [-0.01, -8.3, 43.06], [-0.02, -10.82, 43.01], [3.64, -7.71, 41.48], [3.63, -5.13, 41.49], [-0.02, -11.42, 41.02], [-0.02, -0.7, 40.81], [-1.87, -8.32, 40.24], [1.83, -1.93, 40.26], [-1.7, -10.61, 40.1], [1.66, -4.22, 40.1], [5.3, -7.43, 38.11], [2.0, -7.42, 38.13], [5.46, -5.13, 37.98], [1.8, -5.14, 38.0], [3.62, -3.93, 37.34], [3.64, -8.25, 37.16], [0.0, -8.36, 36.84], [-0.02, -10.87, 36.79], [3.63, -7.68, 35.17], [3.65, -5.17, 35.11], [-0.02, -11.44, 34.79], [-0.04, -0.74, 34.61], [-1.85, -8.34, 33.95], [1.81, -1.94, 33.97], [-1.66, -10.62, 33.83], [1.64, -4.24, 33.84], [5.29, -7.42, 31.85], [1.94, -7.43, 31.86], [5.49, -5.14, 31.7], [1.78, -5.14, 31.71], [3.63, -3.9, 31.1], [3.62, -8.23, 30.93], [-0.02, -8.31, 30.44], [0.0, -10.85, 30.49], [3.62, -7.63, 28.96], [3.63, -5.15, 28.87], [-0.04, -11.44, 28.47], [0.03, -0.72, 28.24], [-1.73, -8.55, 28.24], [1.84, -2.06, 27.92], [-1.69, -10.66, 27.54], [1.66, -4.25, 27.54], [-2.0, -7.4, 44.41], [-5.33, -7.4, 44.42], [-1.97, -5.3, 43.67], [-5.36, -5.3, 43.67], [-3.67, -3.89, 43.98], [-3.67, -8.2, 43.54], [-0.01, -1.91, 43.06], [-0.02, -4.44, 43.01], [-3.66, -7.71, 41.48], [-3.67, -5.13, 41.49], [-0.02, -5.03, 41.02], [-0.02, -7.09, 40.81], [-1.87, -1.93, 40.24], [1.83, -8.31, 40.26], [-1.7, -4.22, 40.1], [1.66, -10.6, 40.1], [-2.01, -7.43, 38.11], [-5.3, -7.42, 38.13], [-1.84, -5.13, 37.98], [-5.5, -5.14, 38.0], [-3.69, -3.93, 37.34], [-3.66, -8.25, 37.16], [0.0, -1.98, 36.84], [-0.02, -4.49, 36.79], [-3.67, -7.68, 35.17], [-3.65, -5.17, 35.11], [-0.02, -5.06, 34.79], [-0.04, -7.13, 34.61], [-1.85, -1.95, 33.95], [1.81, -8.33, 33.97], [-1.66, -4.23, 33.83], [1.64, -10.62, 33.84], [-2.0, -7.43, 31.85], [-5.35, -7.43, 31.85], [-1.86, -5.14, 31.72], [-5.5, -5.14, 31.73], [-3.68, -3.93, 31.03], [-3.68, -8.22, 30.92], [-0.04, -1.98, 30.46], [-0.04, -4.49, 30.49], [-3.64, -7.63, 28.94], [-3.64, -5.14, 28.75], [0.01, -5.0, 28.47], [-0.05, -7.06, 28.11], [-1.8, -1.97, 27.96], [1.69, -8.44, 28.17], [-1.65, -4.16, 27.52], [1.63, -10.58, 27.52]], "largest_force_eV_per_A": 0.073}, "run_times": ["structure search with the learned potential PET-MAD and D3 (243 atoms): 597 s on 16 vCPUs (AMD EPYC).", "r²SCAN+rVV10 potentials and edges of a bulk crystal in our DFT code, 2 runs (14 to 16 atoms): 8 to 9 s each on 16 vCPUs (AMD EPYC, Intel Xeon).", "HSE06 band edges of a bulk crystal in our DFT code, 2 runs (14 to 16 atoms): 15 to 19 s each on 16 vCPUs (AMD EPYC, Intel Xeon).", "r²SCAN+rVV10 relaxation of a slab in our DFT code, 3 runs (96 to 243 atoms): 87 to 883 s each on 16 vCPUs (AMD EPYC, Intel Xeon).", "r²SCAN+rVV10 single point of a slab in our DFT code, 3 runs (96 to 243 atoms): 39 to 332 s each on 16 vCPUs (AMD EPYC, Intel Xeon)."]}